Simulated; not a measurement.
{"subject": "Segregation of N to the Σ9 (221)[1-10] symmetric tilt boundary of Rh (fcc)", "series": ["Guests at the Σ9 (221)[1-10] symmetric tilt boundary of Rh (fcc), in which the guest changes", "N at the grain boundaries of Rh (fcc), in which the boundary changes", "N at the Σ9 (221)[1-10] symmetric tilt boundary of fcc metals, in which the host changes"], "method": "Plane-wave PAW r²SCAN, at a cutoff of 510 eV, with no spin–orbit coupling, zero-point energy or entropy. The periodic cell has 152 sites and one guest for every 0.87 nm² of the boundary, 9.7 Å from its images. Its size is fixed, and its second boundary, whose atoms are held, is 12.3 Å away. The learned potential PET-MAD proposed forms at the boundary from 56 starts. r²SCAN relaxed 7 of those forms, mostly the likeliest to be lowest. The perfect crystal, in a cell of 108 sites, was searched likewise. The starts had the guest both on sites and in holes, and an atom that it replaces goes to the perfect crystal. A guest beside a vacancy wasn't tried, and a large one may lie lower there. Relaxations ran to 0.015 eV/Å, looser than the program's default, on 4 k-points with a Gaussian smearing of 0.25 eV. Each energy is a single point on 28 k-points, at a smearing of 0.15 eV, with a search for lower electronic states, extrapolated to no smearing. In those the program solves a few k-points and interpolates to the rest, which isn't its default, and the search's trials take a coarser mesh. The other cells' meshes are about as dense. The other methods are such single points on r²SCAN's lowest structures, scaled to their own volume of Rh: PBEsol (480 eV, lengths × 0.9943) and RPBE (480 eV, lengths × 1.0142). Neighbours are an element's atoms up to 1.25 times as far as its nearest. A segregation energy is a form's energy less that of the guest's lowest form in the perfect crystal, so a negative one means that the boundary binds it. Whether the guest would dissolve or precipitate isn't tested.", "known_errors": "In our tests on 14 cases in metals, twice the area moved the lowest segregation energy by 0.04 eV on average (6% of the mean size, and at most 0.20 eV), and the change in the work of separation by 0.05 eV on average (5% of the mean size, and at most 0.39 eV). Harder searches on other potentials found a form over 0.05 eV lower, in the bulk or at the boundary, in none of 40 random cases, and on the faces in 1 of 40.", "lab_check": "This sort missed its lab check, of segregation energies in metals. Differences between guests' enthalpies in one metal were off by 0.43 eV, or 139% of their measured size. The median of three of our higher-energy boundaries stood for a polycrystal. Ours is the lowest site's energy at 0 K, while a measurement is made hot, and averages over many sites.", "clean_boundary": {"method": "r²SCAN", "crystal": "fcc", "sigma": 9, "disorientation_deg": 38.94, "energy_J_m2": 1.179, "excess_volume_A": 0.27, "work_of_separation_J_m2": 3.84, "roomiest_hole_radius_A": 2.08, "roomiest_hole_radius_in_the_bulk_A": 1.9, "repeat_in_coincidence_cells": 1, "found_by": "A search of 1,850 trials on interatomic potentials, ranked by the learned PET-MAD, varied the grains' slide, the boundary's number of atoms and its repeat, at the crystal's composition. r²SCAN relaxed the lowest candidates, and this is the lowest of those that ended soundly, or the simplest that ties with it."}, "in_the_perfect_crystal": [{"form": "interstitial", "r²SCAN": {"nearest_site_of_the_clean_cell_A": 1.9, "guest_to_neighbours_A": {"Rh": [2.0, 2.0, 2.0, 2.0, 2.0, 2.0]}, "guest_Voronoi_volume_A3": 8.0, "largest_move_of_the_host_A": 0.1, "guest_Bader_charge_e": -0.91}}, {"form": "interstitial", "r²SCAN": {"nearest_site_of_the_clean_cell_A": 1.64, "guest_to_neighbours_A": {"Rh": [1.86, 1.86, 1.86, 1.86]}, "guest_Voronoi_volume_A3": 9.7, "largest_move_of_the_host_A": 0.22, "guest_Bader_charge_e": -0.8, "above_the_lowest_eV": 0.11}}], "at_the_boundary": [{"form": "interstitial, 1.0 Å from the plane", "such_places_per_nm2": 9.23, "r²SCAN": {"nearest_site_of_the_clean_cell_A": 1.83, "guest_to_neighbours_A": {"Rh": [1.99, 1.99, 1.99, 2.0, 2.05]}, "guest_Voronoi_volume_A3": 10.3, "largest_move_of_the_host_A": 0.17, "guest_Bader_charge_e": -0.84, "segregation_energy_eV": -1.09}}, {"form": "interstitial, 0.5 Å from the plane", "such_places_per_nm2": 9.23, "r²SCAN": {"nearest_site_of_the_clean_cell_A": 1.89, "guest_to_neighbours_A": {"Rh": [2.05, 2.1, 2.1, 2.1, 2.16, 2.17]}, "guest_Voronoi_volume_A3": 9.7, "largest_move_of_the_host_A": 0.16, "guest_Bader_charge_e": -0.89, "segregation_energy_eV": -0.66}}, {"form": "interstitial, 0.4 Å from the plane", "such_places_per_nm2": 9.23, "r²SCAN": {"nearest_site_of_the_clean_cell_A": 1.92, "guest_to_neighbours_A": {"Rh": [1.98, 2.01, 2.01, 2.06, 2.06]}, "guest_Voronoi_volume_A3": 9.8, "largest_move_of_the_host_A": 0.1, "guest_Bader_charge_e": -0.86, "segregation_energy_eV": -0.63}}, {"form": "interstitial, on the plane", "such_places_per_nm2": 9.23, "r²SCAN": {"nearest_site_of_the_clean_cell_A": 1.6, "guest_to_neighbours_A": {"Rh": [1.85, 1.9, 1.9, 1.91]}, "guest_Voronoi_volume_A3": 10.8, "largest_move_of_the_host_A": 0.26, "guest_Bader_charge_e": -0.78, "segregation_energy_eV": -0.58}}, {"form": "interstitial, 0.4 Å from the plane", "such_places_per_nm2": 9.23, "r²SCAN": {"nearest_site_of_the_clean_cell_A": 1.8, "guest_to_neighbours_A": {"Rh": [1.92, 1.95, 1.95, 1.96, 1.96]}, "guest_Voronoi_volume_A3": 9.3, "largest_move_of_the_host_A": 0.14, "guest_Bader_charge_e": -0.88, "segregation_energy_eV": -0.57}}, {"form": "interstitial, 2.0 Å from the plane", "such_places_per_nm2": 9.23, "r²SCAN": {"nearest_site_of_the_clean_cell_A": 1.65, "guest_to_neighbours_A": {"Rh": [1.87, 1.89, 1.89, 1.91]}, "guest_Voronoi_volume_A3": 9.8, "largest_move_of_the_host_A": 0.29, "guest_Bader_charge_e": -0.79, "segregation_energy_eV": -0.5}}], "lowest_form": {"segregation_energy_eV": {"r²SCAN": -1.09, "PBEsol": -1.09, "RPBE": -0.95}, "agreement": "The methods agree on the sign. In r²SCAN, PBEsol and RPBE the boundary binds the guest. They span 0.14 eV, or 13% of the largest."}, "cohesion": {"method": "The cell is parted at the weakest cut that was found for the clean boundary (others may be as weak) by 13 Å of vacuum, with a dipole correction, and relaxed. The change in the work of separation is the guest's energy on the faces less that in its lowest form at the boundary (Rice and Wang's measure), so a positive one strengthens it and a negative one embrittles it. This is ideal brittle parting, with no plasticity, and it matters only as far as the guest gathers there. r²SCAN relaxed 6 of the potential's forms on the faces.", "lab_check": "This sort passed its lab check, of the sign of a guest's effect on cohesion in metals. Most of those measurements are loose, and the size of the change is unchecked.", "doubts": ["Some of these results are doubtful; see the notes after them."], "with_the_guest_in_its_lowest_form_on_or_just_under_either_face": {"form": "added, 0.6 Å beyond the outermost plane of a face", "r²SCAN": {"guest_to_neighbours_A": {"Rh": [1.86, 1.88, 1.88]}, "largest_move_of_the_host_A": 0.19, "guest_Bader_charge_e": -0.72, "change_in_work_function_eV": 0.11, "segregation_energy_eV": -2.13}, "change_in_work_of_separation_eV_per_guest": {"r²SCAN": -1.04, "PBEsol": -1.03, "RPBE": -1.14}, "at_this_coverage": {"r²SCAN": {"J_m2": -0.19, "percent_of_the_clean_work": -5.0}}, "agreement": "The methods agree on the sign. In r²SCAN, PBEsol and RPBE it lowers the work of separation of the boundary. They span 0.11 eV, or 10% of the largest."}, "with_the_guest_left_where_that_cut_finds_it": {"form": "added, 1.0 Å beyond the outermost plane of a face", "r²SCAN": {"guest_to_neighbours_A": {"Rh": [1.88, 1.89, 1.92]}, "largest_move_of_the_host_A": 0.17, "guest_Bader_charge_e": -0.72, "change_in_work_function_eV": 0.27, "segregation_energy_eV": -2.09}, "change_in_work_of_separation_eV_per_guest": {"r²SCAN": -1.0, "PBEsol": -1.03, "RPBE": -1.13}, "at_this_coverage": {"r²SCAN": {"J_m2": -0.18, "percent_of_the_clean_work": -4.8}}, "agreement": "The methods agree on the sign. In r²SCAN, PBEsol and RPBE it lowers the work of this parting, which isn't the easiest. They span 0.13 eV, or 12% of the largest."}, "notes_on_the_results": {"doubts": ["In r²SCAN, on the faces, the cell without the guest is magnetic, which may be an artefact."]}}, "structure": {"about": "The lowest form at the boundary, relaxed in r²SCAN, in Å, from the guest outwards. The boundary is normal to z.", "cell": [[5.375, 8.062, 0.0], [-5.375, 8.062, 0.0], [0.0, 0.0, 24.61]], "atoms": "N 0.00 0.00 0.00; Rh -1.39 -0.42 -1.36; Rh 1.38 -0.42 -1.36; Rh 0.00 1.86 -0.72; Rh 0.00 -1.94 0.51; Rh 0.00 0.12 2.05; Rh 1.37 2.31 1.56; Rh -1.38 2.31 1.56; Rh 2.71 -1.83 0.47; Rh -2.71 -1.83 0.47; Rh 2.72 1.79 -0.69; Rh -2.72 1.79 -0.69; Rh 0.00 -2.70 -2.07; Rh 2.70 0.10 2.09; Rh -2.70 0.10 2.09; Rh 0.00 0.94 -3.31; Rh 1.35 -2.22 2.72; Rh -1.36 -2.22 2.72; Rh 1.36 -3.98 -0.16; Rh -1.36 -3.98 -0.16; Rh -2.68 -2.65 -2.03; Rh 2.68 -2.65 -2.03; Rh 4.04 -0.41 -1.37; Rh -4.04 -0.41 -1.37; Rh -2.68 0.93 -3.26; Rh 2.68 0.93 -3.26; Rh 1.34 4.11 -0.15; Rh -1.34 4.11 -0.14; Rh 1.35 3.16 -2.65; Rh -1.35 3.16 -2.65; Rh 1.34 -1.31 -3.93; Rh -1.33 -1.31 -3.93; Rh 1.34 1.40 4.01; Rh -1.34 1.40 4.01; Rh 0.00 -0.85 4.60; Rh 0.00 3.65 3.37; Rh 2.68 -0.85 4.61; Rh -2.69 -0.85 4.61; Rh 0.00 -4.41 3.37; Rh 2.69 3.65 3.37; Rh -2.69 3.65 3.37; Rh 1.35 -4.92 -2.65; Rh -1.35 -4.92 -2.65; Rh 4.03 -1.31 -3.92; Rh -4.03 -1.31 -3.92; Rh 0.00 5.40 -2.04; Rh 0.00 -3.57 -4.55; Rh 0.00 0.05 -5.81; Rh 1.35 2.28 -5.17; Rh -1.35 2.28 -5.17; Rh 4.03 1.39 4.02; Rh -4.03 1.39 4.02; Rh 1.33 -5.80 1.55; Rh -1.34 -5.80 1.55; Rh 1.34 -3.07 5.25; Rh -1.34 -3.07 5.25; Rh 0.00 6.27 0.45; Rh 0.00 -6.30 -0.68; Rh 2.68 -3.56 -4.55; Rh -2.69 -3.56 -4.55; Rh 2.69 0.06 -5.80; Rh -2.69 0.06 -5.80; Rh 0.00 4.50 -4.54; Rh 0.00 2.74 5.90; Rh 1.33 5.84 2.70; Rh -1.34 5.84 2.70; Rh 1.34 0.48 6.52; Rh -1.35 0.48 6.52; Rh -1.35 -2.20 -6.43; Rh 1.34 -2.20 -6.43; Rh 2.69 2.74 5.91; Rh -2.69 2.74 5.91; Rh 1.34 4.99 5.25; Rh -1.35 4.99 5.25; Rh 0.00 -1.74 7.16; Rh 4.03 0.48 6.52; Rh -4.03 0.48 6.52; Rh 2.68 -1.74 7.15; Rh -2.69 -1.74 7.15; Rh 0.00 -7.14 -3.26; Rh -1.34 -5.79 -5.17; Rh 1.34 -5.79 -5.17; Rh 0.00 -5.32 5.90; Rh 0.00 3.62 -7.07; Rh 1.34 1.40 -7.71; Rh -1.34 1.40 -7.71; Rh 0.00 -7.96 2.09; Rh 0.00 -0.84 -8.31; Rh 0.00 -4.45 -7.08; Rh 2.69 3.62 -7.08; Rh -2.69 3.62 -7.08; Rh 0.00 7.21 4.62; Rh 0.00 1.84 8.40; Rh 2.69 -0.85 -8.31; Rh -2.69 -0.85 -8.31; Rh 1.34 5.86 -6.42; Rh -1.35 5.86 -6.42; Rh 4.03 1.40 -7.71; Rh -4.03 1.40 -7.71; Rh 1.34 -3.96 7.78; Rh -1.34 -3.96 7.78; Rh 1.34 4.10 7.78; Rh -1.34 4.10 7.78; Rh 2.68 1.84 8.40; Rh -2.69 1.84 8.40; Rh 1.34 -0.40 9.06; Rh -1.35 -0.40 9.06; Rh 0.00 6.32 7.15; Rh 1.34 -3.10 -8.95; Rh -1.34 -3.10 -8.95; Rh 0.00 -8.01 -5.80; Rh 4.03 -0.40 9.06; Rh -4.03 -0.40 9.06; Rh 0.00 2.78 -9.63; Rh 0.00 -2.62 9.69; Rh 1.34 0.45 -10.21; Rh -1.34 0.45 -10.21; Rh 1.34 4.96 -8.95; Rh -1.34 4.97 -8.95; Rh 2.69 2.78 -9.63; Rh -2.69 2.78 -9.63; Rh 2.69 -2.62 9.69; Rh -2.69 -2.62 9.69; Rh 0.00 -6.22 8.40; Rh 1.34 3.19 10.28; Rh -1.35 3.19 10.29; Rh 0.00 -1.71 -10.77; Rh 0.00 0.94 10.93; Rh 0.00 -5.28 -9.63; Rh 4.03 0.45 -10.21; Rh -4.03 0.45 -10.21; Rh 0.00 7.22 -8.31; Rh 0.00 5.44 9.69; Rh 2.69 -1.71 -10.77; Rh -2.69 -1.71 -10.77; Rh 2.69 0.94 10.93; Rh -2.69 0.94 10.93; Rh 1.34 -4.87 10.29; Rh -1.35 -4.87 10.29; Rh 1.34 -1.25 11.61; Rh -1.34 -1.25 11.61; Rh -1.34 2.32 -11.86; Rh 1.34 2.32 -11.86; Rh 4.03 -1.25 11.61; Rh -4.03 -1.25 11.61; Rh 0.00 6.35 -10.77; Rh 0.00 -3.58 12.19; Rh 0.00 4.48 12.19; Rh 2.69 -3.58 12.19; Rh -2.69 -3.58 12.19; Rh 0.00 -7.12 10.93; Rh 1.34 -5.74 -11.86; Rh -1.34 -5.74 -11.86"}, "run_times": ["relaxations with the learned potential PET-MAD, which propose the guest's sites, 4 runs (108 to 152 atoms): 52 to 282 s each on 16 vCPUs (AMD EPYC, Intel Xeon).", "r²SCAN relaxation, 4 runs (108 to 109 atoms): 135 to 233 s each on 8 vCPUs (AMD EPYC).", "r²SCAN single point, with a search for lower electronic states, in the DFT code, 12 runs (108 to 153 atoms): 35 to 90 s each on one H200.", "PBEsol stresses of the perfect crystal, for its lattice, in the DFT code (1 atoms): 6 s on 16 vCPUs (AMD EPYC).", "PBEsol single point, with a search for lower electronic states, in the DFT code, 2 runs (108 to 109 atoms): 24 to 25 s each on one H100.", "RPBE stresses of the perfect crystal, for its lattice, in the DFT code (1 atoms): 5 s on 16 vCPUs (AMD EPYC).", "RPBE single point, with a search for lower electronic states, in the DFT code, 7 runs (108 to 153 atoms): 23 to 43 s each on one H200.", "r²SCAN relaxation, 10 runs (152 to 153 atoms): 289 to 1,028 s each on 16 vCPUs (AMD EPYC).", "r²SCAN single point, with a search for lower electronic states, in the DFT code (152 atoms): 1,613 s on 16 vCPUs (AMD EPYC).", "PBEsol single point, with a search for lower electronic states, in the DFT code, 5 runs (152 to 153 atoms): 26 to 37 s each on one H200.", "r²SCAN relaxation, 8 runs (152 to 153 atoms): 37 to 71 s each on one H200.", "r²SCAN relaxation, in which at least one calculation stopped for want of memory, 2 runs: 617 to 954 s each on 16 vCPUs (AMD EPYC, Intel Xeon)."]}